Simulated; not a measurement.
{"series": "Adsorption of GeH4 on bare oxides", "what_changes": "the oxide", "about": "These values are gathered from the members' own records, and the series may have further members that aren't given here. A pair of members is compared in the methods that have both. The methods disagree on it if two put it in opposite orders, each by more than any stated margin, and it's otherwise too close to tell if one is within that margin. Signs are counted likewise. A percentage is null where the mean size is within the margin. Agreement between methods doesn't show that they're right.", "quantities": [{"quantity": "adsorption energy, in eV", "methods_and_checks": ["Plane-wave PAW DFT, with one adsorbate in a periodic slab's cell. A learned potential proposed the poses, r²SCAN+rVV10 relaxed the best, and the other functionals took its lowest structure, which they relaxed again on metals and left as it was elsewhere, so another form may be lower in them. Each value is for the lowest structure found in which the adsorbate stays whole, counted from the clean slab and the free adsorbate, and is negative for binding. A member that reacted in every start, or in effect in its lowest structure, is missing. Reactions weren't searched for and no barrier was calculated, so a member with no remark on a lower product may be only metastable too. Members can also differ in their cell, as each one's coverage shows, and unlike surfaces in their slab's thickness and in how fully they're ended."], "members": [{"member": "bare MgO(100)", "note": "0.7 per nm²; no bond to the surface; its class is unchecked against measurements", "r²SCAN+rVV10": -0.3, "rev-vdW-DF2": -0.22, "RPBE-D3": -0.43, "HSE06-D3": -0.45, "ωB97M-V": -0.32}, {"member": "bare α-Al₂O₃(0001)", "note": "0.7 per nm²; H partly bonded to the surface's Al at 1.90 Å; its class is unchecked against measurements", "r²SCAN+rVV10": -0.53, "rev-vdW-DF2": -0.47, "RPBE-D3": -0.49, "HSE06-D3": -0.64, "ωB97M-V": -0.52}, {"member": "bare α-quartz SiO₂(0001), closed by siloxane bridges", "note": "0.7 per nm²; no bond to the surface; its class is unchecked against measurements", "r²SCAN+rVV10": -0.17, "rev-vdW-DF2": -0.17, "RPBE-D3": -0.2, "HSE06-D3": -0.25, "ωB97M-V": -0.2}, {"member": "bare anatase TiO₂(101)", "note": "0.9 per nm²; H partly bonded to the surface's Ti at 2.30 Å; its class is unchecked against measurements", "r²SCAN+rVV10": -0.34, "rev-vdW-DF2": -0.29, "RPBE-D3": -0.36, "HSE06-D3": -0.44, "ωB97M-V": -0.36}, {"member": "bare wurtzite ZnO(10-10)", "note": "0.7 per nm²; H partly bonded to the surface's Zn at 2.04 Å; the search also met a lower product of a reaction, at -0.98 eV in r²SCAN+rVV10; its class is unchecked against measurements", "r²SCAN+rVV10": -0.54, "rev-vdW-DF2": -0.43, "RPBE-D3": -0.53, "HSE06-D3": -0.54, "ωB97M-V": -0.47}, {"member": "bare β-Ga₂O₃(010)", "note": "0.7 per nm²; H partly bonded to the surface's Ga at 2.00 Å; counted from a metastable form of the clean slab; the search also met a lower product of a reaction, at -1.77 eV in r²SCAN+rVV10; its class is unchecked against measurements", "r²SCAN+rVV10": -0.73, "rev-vdW-DF2": -0.57, "RPBE-D3": -0.48, "HSE06-D3": -0.72, "ωB97M-V": -0.65}, {"member": "bare bixbyite Y₂O₃(111)", "note": "0.5 per nm²; H partly bonded to the surface's Y at 2.66 Å; its class is unchecked against measurements", "r²SCAN+rVV10": -0.46, "rev-vdW-DF2": -0.38, "RPBE-D3": -0.42, "HSE06-D3": -0.54, "ωB97M-V": -0.47}, {"member": "bare monoclinic ZrO₂(-111)", "note": "0.8 per nm²; H partly bonded to the surface's Zr at 2.49 Å; its class is unchecked against measurements", "r²SCAN+rVV10": -0.45, "rev-vdW-DF2": -0.37, "RPBE-D3": -0.39, "HSE06-D3": -0.54, "ωB97M-V": -0.49}, {"member": "bare bixbyite In₂O₃(111)", "note": "0.6 per nm²; no bond to the surface; the search also met a lower product of a reaction, at -0.68 eV in r²SCAN+rVV10; that product may have a partly filled band, so its energy may depend more than usual on the coverage; its class is unchecked against measurements; its own record has a doubt", "r²SCAN+rVV10": -0.47, "rev-vdW-DF2": -0.33, "RPBE-D3": -0.27, "HSE06-D3": -0.5, "ωB97M-V": -0.46}, {"member": "bare rutile SnO₂(110)", "note": "0.8 per nm²; H partly bonded to the surface's Sn at 2.06 Å; the search also met a lower product of a reaction, at -2.38 eV in r²SCAN+rVV10; that product may have a partly filled band, so its energy may depend more than usual on the coverage; its class is unchecked against measurements; its own record has a doubt", "r²SCAN+rVV10": -0.66, "rev-vdW-DF2": -0.53, "RPBE-D3": -0.46, "HSE06-D3": -0.72, "ωB97M-V": -0.68}, {"member": "bare hexagonal La₂O₃(0001)", "note": "0.8 per nm²; H partly bonded to the surface's La at 2.81 Å; its class is unchecked against measurements", "r²SCAN+rVV10": -0.31, "rev-vdW-DF2": -0.24, "RPBE-D3": -0.27, "HSE06-D3": -0.43, "ωB97M-V": -0.33}, {"member": "bare monoclinic HfO₂(-111)", "note": "0.8 per nm²; H partly bonded to the surface's Hf at 2.43 Å; its class is unchecked against measurements", "r²SCAN+rVV10": -0.48, "rev-vdW-DF2": -0.37, "RPBE-D3": -0.36, "HSE06-D3": -0.54, "ωB97M-V": -0.5}], "agreement": {"margin": 0.05, "all methods": {"on_each_member's_sign": {"agree": 12, "disagree": 0}, "on_each_pair's_order": {"agree": 32, "disagree": 5, "too_close_to_tell": 29}}, "rev-vdW-DF2 against r²SCAN+rVV10": {"on_each_member's_sign": {"agree": 12, "disagree": 0}, "on_each_pair's_order": {"agree": 51, "disagree": 0, "too_close_to_tell": 15}, "mean_difference": 0.0892, "mean_absolute_difference_as_percent_of_the_mean_size": 19.7, "mean_absolute_difference_in_changes_between_members_as_percent_of_their_mean_size": 27.8}, "RPBE-D3 against r²SCAN+rVV10": {"on_each_member's_sign": {"agree": 12, "disagree": 0}, "on_each_pair's_order": {"agree": 39, "disagree": 4, "too_close_to_tell": 23}, "mean_difference": 0.065, "mean_absolute_difference_as_percent_of_the_mean_size": 21.0, "mean_absolute_difference_in_changes_between_members_as_percent_of_their_mean_size": 69.7}, "HSE06-D3 against r²SCAN+rVV10": {"on_each_member's_sign": {"agree": 12, "disagree": 0}, "on_each_pair's_order": {"agree": 49, "disagree": 0, "too_close_to_tell": 17}, "mean_difference": -0.0725, "mean_absolute_difference_as_percent_of_the_mean_size": 16.4, "mean_absolute_difference_in_changes_between_members_as_percent_of_their_mean_size": 30.6}, "ωB97M-V against r²SCAN+rVV10": {"on_each_member's_sign": {"agree": 12, "disagree": 0}, "on_each_pair's_order": {"agree": 48, "disagree": 0, "too_close_to_tell": 18}, "mean_difference": -0.000833, "mean_absolute_difference_as_percent_of_the_mean_size": 6.4, "mean_absolute_difference_in_changes_between_members_as_percent_of_their_mean_size": 21.6}}}]}